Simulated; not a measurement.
{"material": "P-3m1 Tm₂O₂S(0001) on I4/mmm Bi₂O₂Se(101)", "family": "junctions of semiconductors and insulators", "design": {"substrate": "Bi2O2Se", "film": "Tm2O2S", "fit": 1}, "method": "One abrupt interface between two stoichiometric slabs in vacuum, at 0 K, with the film strained to the substrate. Indices are on the axes of each space group's standard setting. Each crystal was relaxed beforehand in r²SCAN+rVV10 in VASP. The learned potential PET-MAD ranked its faces and endings, and with D3 chose the arrangement, and but for magnetic metals and some other magnets set the film's thinning and inner displacements and each slab's far face, which DFT holds as they are. r²SCAN+rVV10 in our DFT code (PAW, 480 eV, dipole correction) relaxed up to 6 Å on each side of the interface, and the same atoms of each slab alone, for up to three pairs of endings. The values are those of the pair with the highest work of separation less the cost of its two cuts, which is the potential's less what the bare slabs gain in DFT. Band edges are those of the unstrained bulk crystals in HSE06, plus any spin–orbit shift, lined up by the atoms' potentials in each slab's middle, and followed to the interface along any field there. The spin–orbit shifts of Bi₂O₂Se are HSE06's own, on that build. They're how far the whole zone's edges move, against the mean potential, when the coupling is turned on. The spin–orbit shifts of Tm₂O₂S are from r²SCAN in VASP.", "check_against_measurements": {"summary": "The valence offsets were compared with published measurements on 103 pairs, whatever face was measured, and the conduction offsets on 40, many of them derived from measured gaps. They were 0.91 and 0.93 eV off (root mean square). Half of the valence offsets were within 0.38 eV, but 19 missed by over 1 eV, and the worst by 3.9 eV. Sorted afterwards, those with a face that is said to be made neutral by a partly filled plane, or with a warning of a field, did no better than predicting no change, and those with a gap of over 6 eV were about 1.2 eV off. The work and the dipole are unchecked. About a fifth of the library was added after this comparison: most of its magnets, ordered alloys and semimetals, every crystal of over 24 atoms, and those with Pr, Nd or a noble gas.", "properties": {"valence offset": {"bar": "missed, with a mean error in a change of 0.92 eV, against a bar of 0.35 and 1.76 for predicting no change", "least_change_taken_as_resolved": "0.95 eV"}, "conduction offset": {"bar": "missed, with a mean error in a change of 0.70 eV, against a bar of 0.35 and 1.42 for predicting no change", "least_change_taken_as_resolved": "0.95 eV"}}}, "known_limit": "Where our DFT code holds a lanthanide's 4f shell in the core, it uses pslibrary's PAW files with an added f projector. That projector was set by agreement with VASP, so a repeat in VASP isn't wholly independent. Our DFT code often warns that a k-mesh, which is shifted off Γ, lacks the crystal's symmetry. For 107 bulk crystals with that warning, the HSE06 gaps were within 0.1 eV of VASP's. Its effect on the slabs is untested.", "warnings": ["The 4f electrons of Tm are held in the core, as for a trivalent atom, by pslibrary's PAW files with an added f projector that was set by agreement with VASP.", "Nothing tests how far the two crystals would react in time, or whether this interface could be grown. Other faces, endings or oxygen contents can give very different values."], "caution": "Some of these results are doubtful; see the notes after them.", "substrate": {"formula": "Bi2O2Se", "space_group": "I4/mmm", "lattice_lengths_A": [3.884, 3.884, 12.224], "face": "(101)", "cells_in_the_ending": 1, "outer_planes_before_relaxing": "Bi, O at 0.4 Å, Se at 1.3 Å, O at 2.2 Å", "on_the_relaxed_bare_face": "each element's outermost atom lies at a depth of 0.0 Å for Bi, 0.2 Å for O and 1.1 Å for Se", "hse06_gap_eV": 0.86, "r2scan_rvv10_gap_without_spin_orbit_coupling_eV": 0.85, "spin_orbit_coupling_included": true, "bare_ionisation_energy_eV": 4.83, "bare_electron_affinity_eV": 3.98}, "film": {"formula": "Tm2O2S", "space_group": "P-3m1", "lattice_lengths_A": null, "face": "(0001)", "cells_in_the_ending": 1, "outer_planes_before_relaxing": "O, Tm at 0.6 Å, S at 2.4 Å", "on_the_relaxed_bare_face": "each element's outermost atom lies at a depth of 0.0 Å for O, 0.6 Å for Tm and 2.4 Å for S", "note": "The lattice lengths are the unstrained crystal's, and the bare levels the strained film's.", "hse06_gap_eV": 4.13, "r2scan_rvv10_gap_without_spin_orbit_coupling_eV": 3.45, "spin_orbit_coupling_included": true, "bare_ionisation_energy_eV": 5.83, "bare_electron_affinity_eV": 1.7}, "fit": null, "values": {"valence_offset_eV": -0.32, "conduction_offset_eV": 2.95, "work_of_separation_J_per_m2": 0.61, "shortest_distance_across_A": 2.21, "interface_dipole_eV": 0.68, "alignment": "straddling (type I), with the lower conduction edge in Bi₂O₂Se and the higher valence edge in Bi₂O₂Se"}, "standard_errors": {}, "definitions": {"valence_offset_eV": "The film's valence edge less the substrate's.", "conduction_offset_eV": "The film's conduction edge less the substrate's.", "work_of_separation_J_per_m2": "The energy to part the interface into two relaxed slabs, with the film still strained.", "shortest_distance_across_A": "The shortest distance between an atom of the substrate and one of the film.", "interface_dipole_eV": "How far joining raises the film's levels against the substrate's, from where a common vacuum level puts them."}, "search": ["the learned potential PET-MAD, with D3's dispersion, relaxed 32 placings, and has a work of separation of 0.57 J/m² for this one", "Bi₂O₂Se ends, before relaxing and in one cell of its face, in Bi, O at 0.4 Å, Se at 1.3 Å, O at 2.2 Å", "Tm₂O₂S ends, before relaxing and in one cell of its face, in O, Tm at 0.6 Å, S at 2.4 Å", "the potential has no spin, and was given Y in place of Tm"], "other_endings": [], "bonding": "shortest distance across 2.21 Å (Tm–O, the film's atom first); contacts within 1.17 times their covalent radii and 0.7 Å of both atoms' shortest: Tm–O 2.0 per nm² at 2.21 Å, O–Bi 2.0 per nm² at 2.34 Å, Tm–Bi 2.0 per nm² at 3.32 Å", "structure": {"cell_A": [[3.884, 0.0, 0.0], [0.0, 12.826, 0.0], [0.0, 0.0, 56.0]], "symbols": "Bi O Se O Bi Bi O Se O Bi Bi O Se O Bi Bi O Se O Bi Bi O Se O Bi Bi O Se O Bi Bi O Se O Bi Bi O Se O Bi Bi O Se O Bi Bi O Se O Bi Bi O Se O Bi Bi O Se O Bi O Tm S Tm O O Tm S Tm O O Tm S Tm O O Tm S Tm O O Tm S Tm O O Tm S Tm O O Tm S Tm O O Tm S Tm O O Tm S Tm O O Tm S Tm O O Tm S Tm O O Tm S Tm O", "substrate_atoms": 60, "positions_from_the_learned_potential_A": [[3.87, 1.36, 7.46], [1.94, 2.59, 7.64], [0.01, 5.84, 8.56], [3.88, 2.23, 9.44], [1.94, 3.43, 9.65], [3.88, 0.46, 11.04], [1.94, 1.75, 11.32], [3.88, 4.71, 12.24], [3.88, 1.2, 13.17], [1.94, 2.41, 13.55], [1.94, 5.83, 14.64], [1.94, 0.62, 15.02], [3.88, 3.53, 15.95], [3.88, 0.03, 16.87], [1.94, 1.23, 17.25], [1.94, 4.65, 18.34], [3.88, 5.85, 18.72], [3.88, 2.35, 19.65], [1.94, 5.27, 20.57], [1.94, 0.05, 20.96], [1.94, 3.48, 22.04], [3.88, 4.68, 22.43], [0.01, 1.09, 23.27], [1.95, 4.14, 24.23], [0.01, 5.23, 24.64], [2.01, 2.25, 26.04], [0.04, 3.6, 26.15], [0.0, 0.13, 26.88], [1.96, 3.0, 28.02], [0.35, 4.42, 28.19], [1.93, 7.77, 7.46], [3.88, 9.01, 7.64], [1.95, 12.25, 8.56], [1.94, 8.64, 9.44], [3.88, 9.84, 9.65], [1.94, 6.87, 11.04], [0.0, 8.17, 11.32], [1.94, 11.12, 12.24], [1.94, 7.62, 13.17], [3.88, 8.82, 13.55], [3.88, 12.24, 14.64], [3.88, 7.03, 15.02], [1.94, 9.94, 15.95], [1.94, 6.44, 16.87], [3.88, 7.64, 17.25], [3.88, 11.06, 18.34], [1.94, 12.27, 18.72], [1.94, 8.77, 19.65], [3.88, 11.68, 20.57], [3.88, 6.47, 20.96], [3.88, 9.89, 22.04], [1.94, 11.09, 22.43], [1.87, 7.7, 23.49], [3.88, 10.47, 24.28], [1.94, 11.81, 24.61], [0.1, 8.74, 25.67], [1.92, 9.91, 26.22], [1.89, 6.42, 27.26], [3.81, 9.92, 28.74], [1.87, 10.96, 28.25], [1.71, 6.57, 48.54], [3.65, 7.62, 47.95], [1.71, 8.7, 46.07], [1.7, 6.57, 44.2], [3.65, 7.61, 43.61], [1.71, 6.6, 41.94], [3.65, 7.63, 41.4], [1.71, 8.71, 39.6], [1.71, 6.57, 37.79], [3.65, 7.61, 37.25], [1.71, 6.62, 35.51], [3.65, 7.65, 34.93], [1.72, 8.73, 33.02], [1.73, 6.59, 31.2], [3.68, 7.54, 30.65], [3.65, 3.37, 48.54], [1.71, 4.42, 47.95], [3.65, 5.5, 46.07], [3.65, 3.36, 44.2], [1.71, 4.4, 43.61], [3.65, 3.39, 41.94], [1.71, 4.43, 41.4], [3.65, 5.5, 39.6], [3.65, 3.36, 37.79], [1.71, 4.4, 37.25], [3.65, 3.39, 35.53], [1.7, 4.44, 34.97], [3.63, 5.49, 33.1], [3.58, 3.36, 31.29], [1.65, 4.42, 30.63], [1.71, 0.16, 48.54], [3.65, 1.21, 47.95], [1.71, 2.29, 46.07], [1.7, 0.16, 44.2], [3.65, 1.2, 43.61], [1.71, 0.18, 41.94], [3.65, 1.22, 41.4], [1.71, 2.29, 39.6], [1.71, 0.16, 37.79], [3.65, 1.2, 37.25], [1.71, 0.18, 35.52], [3.65, 1.21, 34.97], [1.69, 2.33, 33.12], [1.7, 0.25, 31.31], [3.64, 1.25, 30.71], [3.65, 9.78, 48.54], [1.71, 10.83, 47.95], [3.65, 11.91, 46.07], [3.65, 9.78, 44.2], [1.71, 10.82, 43.61], [3.65, 9.8, 41.94], [1.71, 10.84, 41.4], [3.65, 11.91, 39.6], [3.65, 9.78, 37.79], [1.71, 10.82, 37.25], [3.65, 9.81, 35.51], [1.71, 10.84, 34.93], [3.66, 11.91, 33.08], [3.72, 9.73, 31.01], [1.79, 10.94, 30.59]], "relaxed_positions_A": [[3.87, 1.36, 7.46], [1.94, 2.59, 7.64], [0.01, 5.84, 8.56], [3.88, 2.23, 9.44], [1.94, 3.43, 9.65], [3.88, 0.46, 11.04], [1.94, 1.75, 11.32], [3.88, 4.71, 12.24], [3.88, 1.2, 13.17], [1.94, 2.41, 13.55], [1.94, 5.83, 14.64], [1.94, 0.62, 15.02], [3.88, 3.53, 15.95], [3.88, 0.03, 16.87], [1.94, 1.23, 17.25], [1.94, 4.65, 18.34], [3.88, 5.85, 18.72], [3.88, 2.35, 19.65], [1.94, 5.27, 20.57], [1.94, 0.05, 20.96], [1.94, 3.48, 22.04], [3.88, 4.68, 22.43], [-0.0, 1.06, 23.28], [1.95, 4.12, 24.23], [0.02, 5.22, 24.66], [2.01, 2.26, 26.07], [0.04, 3.58, 26.18], [-0.02, 0.11, 26.94], [1.97, 3.02, 28.04], [0.34, 4.41, 28.23], [1.93, 7.77, 7.46], [3.88, 9.01, 7.64], [1.95, 12.25, 8.56], [1.94, 8.64, 9.44], [3.88, 9.84, 9.65], [1.94, 6.87, 11.04], [0.0, 8.17, 11.32], [1.94, 11.12, 12.24], [1.94, 7.62, 13.17], [3.88, 8.82, 13.55], [3.88, 12.24, 14.64], [3.88, 7.03, 15.02], [1.94, 9.94, 15.95], [1.94, 6.44, 16.87], [3.88, 7.64, 17.25], [3.88, 11.06, 18.34], [1.94, 12.27, 18.72], [1.94, 8.77, 19.65], [3.88, 11.68, 20.57], [3.88, 6.47, 20.96], [3.88, 9.89, 22.04], [1.94, 11.09, 22.43], [1.87, 7.7, 23.49], [3.88, 10.47, 24.28], [1.96, 11.8, 24.61], [0.11, 8.75, 25.67], [1.92, 9.89, 26.23], [1.9, 6.38, 27.22], [3.79, 9.91, 28.82], [1.86, 10.93, 28.29], [1.71, 6.58, 48.35], [3.65, 7.63, 47.76], [1.7, 8.71, 45.88], [1.7, 6.58, 44.01], [3.65, 7.62, 43.42], [1.71, 6.61, 41.75], [3.65, 7.64, 41.22], [1.71, 8.72, 39.41], [1.71, 6.58, 37.6], [3.65, 7.62, 37.06], [1.7, 6.63, 35.4], [3.65, 7.66, 34.84], [1.72, 8.75, 32.98], [1.72, 6.6, 31.23], [3.67, 7.54, 30.69], [3.65, 3.38, 48.35], [1.71, 4.43, 47.76], [3.65, 5.51, 45.88], [3.65, 3.37, 44.01], [1.71, 4.41, 43.42], [3.65, 3.4, 41.75], [1.71, 4.44, 41.22], [3.65, 5.51, 39.41], [3.65, 3.37, 37.6], [1.71, 4.41, 37.06], [3.65, 3.4, 35.41], [1.7, 4.46, 34.88], [3.63, 5.5, 33.07], [3.58, 3.37, 31.32], [1.64, 4.44, 30.66], [1.71, 0.17, 48.35], [3.65, 1.22, 47.76], [1.7, 2.3, 45.88], [1.7, 0.17, 44.01], [3.65, 1.21, 43.42], [1.71, 0.19, 41.75], [3.65, 1.23, 41.22], [1.71, 2.3, 39.41], [1.71, 0.17, 37.6], [3.65, 1.21, 37.06], [1.71, 0.19, 35.4], [3.65, 1.23, 34.88], [1.69, 2.34, 33.09], [1.71, 0.27, 31.33], [3.64, 1.27, 30.77], [3.65, 9.79, 48.35], [1.71, 10.84, 47.76], [3.65, 11.92, 45.88], [3.65, 9.79, 44.01], [1.71, 10.82, 43.42], [3.65, 9.81, 41.75], [1.71, 10.85, 41.22], [3.65, 11.92, 39.41], [3.65, 9.79, 37.6], [1.71, 10.82, 37.06], [3.65, 9.81, 35.4], [1.71, 10.85, 34.85], [3.66, 11.93, 33.04], [3.72, 9.73, 31.02], [1.79, 10.98, 30.63]], "largest_force_eV_per_A": 0.028}, "notes_on_the_results": {"warnings": ["The slab of Tm₂O₂S carries a field, by which its levels are put 0.14 eV higher at the interface than in its middle. The values are less sure for that.", "The comparison with measurements had no search of the whole zone, and took every spin–orbit shift from r²SCAN, so it doesn't test how the edges of Bi₂O₂Se are found here."], "why_null": "Values of lattice_lengths_A and fit that aren't known to be sound are left out."}, "run_times": ["structure search with the learned potential PET-MAD and D3 (120 atoms): 186 s on 16 vCPUs (Intel Xeon).", "r²SCAN+rVV10 potentials and edges of a bulk crystal in our DFT code, 2 runs (5 atoms): 5 to 8 s each on 16 vCPUs (AMD EPYC, Intel Xeon).", "HSE06 band edges of a bulk crystal in our DFT code (5 atoms): 6 s on 16 vCPUs (AMD EPYC).", "HSE06 band edges of a bulk crystal in our DFT code (5 atoms): 21 s on 16 vCPUs (AMD EPYC).", "r²SCAN+rVV10 relaxation of a slab in our DFT code, 3 runs (60 to 120 atoms): 88 to 633 s each on 16 vCPUs (Intel Xeon).", "r²SCAN+rVV10 single point of a slab in our DFT code, 3 runs (60 to 120 atoms): 36 to 184 s each on 16 vCPUs (Intel Xeon).", "HSE06 band edges of Bi₂O₂Se, at listed points and over the zone, in our DFT code (5 atoms): 14 s on 16 vCPUs (AMD EPYC).", "HSE06 band edges of Bi₂O₂Se over the zone, without and with spin–orbit coupling, each started from r²SCAN, in our DFT code (5 atoms): 34 s on 16 vCPUs (Intel Xeon).", "HSE06 band edges of Tm₂O₂S, at listed points and over the zone, in our DFT code (5 atoms): 11 s on 16 vCPUs (AMD EPYC)."]}